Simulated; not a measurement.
{"formula": "Y7Ga3N2", "space_group": "Cmmm", "property": "plasma frequency and Fermi velocity", "method": {"name": "r²SCAN", "program": "The DFT code and BoltzTraP2 26.3.1", "known_error": "In our tests on 28 metals, its plasma frequencies missed the measured ones by 13% in the median and were mostly too high, most of all in the magnets Fe and FeSn, at 1.7 and 2.6 times the measured."}, "notes": ["BoltzTraP2 interpolated the bands from 152 irreducible k-points. The sums over the Fermi surface are at 300 K, without spin–orbit coupling. The plasma frequency is Drude's, unscreened. All electrons are taken to have one mean free path λ, which isn't calculated. Correlations that make electrons heavier are left out."], "structure": {"cell": {"a": 4.761, "b": 23.852, "c": 4.621}, "sites": [["Y", "2a", 0, 0, 0], ["Y", "4i", 0, 0.2017, 0], ["Y", "4i", 0, 0.3962, 0], ["Y", "4j", 0, 0.0973, 0.5], ["Ga", "2c", 0.5, 0, 0.5], ["Ga", "4j", 0, 0.3104, 0.5], ["N", "4i", 0, 0.1, 0]], "relaxed_in": "r²SCAN", "starting_structure": "a guess, made by putting other elements into a known structure and scaling its cell"}, "values": {"plasma_frequency_eV": 1.98, "rms_fermi_velocity_1e5_m_per_s": 3.13, "resistivity_times_mean_free_path_1e-16_ohm_m2": 40.0, "lowest_plasma_frequency_eV": 1.85, "highest_plasma_frequency_eV": 2.23, "resistivity_times_mean_free_path_along_best_axis_1e-16_ohm_m2": 32.7, "resistivity_times_mean_free_path_along_worst_axis_1e-16_ohm_m2": 45.7}, "ground_state": {"method": "r²SCAN", "program": "dft", "energy_above_hull_meV_per_atom": 77, "magnetic_order": "none"}, "notes_on_the_results": {"notes": ["The plasma frequency is 2.23 eV along c, 1.85 along a and 1.85 along b, with a root mean square of 1.98.", "The resistivity times λ is 32.7 × 10⁻¹⁶ Ω m² along c, 44.3 along a and 45.7 along b, with a harmonic mean of 40.0."]}, "run_times": {"this_property": ["r²SCAN single point with band energies, 3 runs (12 atoms, 160 k-points): from 9 s (bands at 68 k-points) to 18 s (bands at 320 k-points) on 16 vCPUs (AMD EPYC), summing to 40 s.", "BoltzTraP2, band interpolation and Boltzmann transport, 2 runs (12 atoms, 7 bands): 3 s (68 irreducible k-points) and 3 s (152 irreducible k-points) on 4 vCPUs (Intel Xeon).", "Together these used 11 vCPU-minutes."]}}